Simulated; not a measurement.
{"series": "Adsorption of EtSH on wurtzite ZnO(10-10)", "what_changes": "how the surface is ended", "about": "These values are gathered from the members' own records, and the series may have further members that aren't given here. A pair of members is compared in the methods that have both. The methods disagree on it if two put it in opposite orders, each by more than any stated margin, and it's otherwise too close to tell if one is within that margin. Signs are counted likewise. A percentage is null where the mean size is within the margin. Agreement between methods doesn't show that they're right.", "quantities": [{"quantity": "adsorption energy, in eV", "methods_and_checks": ["Plane-wave PAW DFT, with one adsorbate in a periodic slab's cell. A learned potential proposed the poses, r²SCAN+rVV10 relaxed the best, and the other functionals took its lowest structure, which they relaxed again on metals and left as it was elsewhere, so another form may be lower in them. Each value is for the lowest structure found in which the adsorbate stays whole, counted from the clean slab and the free adsorbate, and is negative for binding. A member that reacted in every start, or in effect in its lowest structure, is missing. Reactions weren't searched for and no barrier was calculated, so a member with no remark on a lower product may be only metastable too. Members can also differ in their cell, as each one's coverage shows, and unlike surfaces in their slab's thickness and in how fully they're ended."], "members": [{"member": "bare wurtzite ZnO(10-10)", "note": "0.7 per nm²; S bonded to the surface's Zn at 2.40 Å; the search also met a lower product of a reaction, at -1.74 eV in r²SCAN+rVV10; its class is unchecked against measurements", "r²SCAN+rVV10": -1.25, "rev-vdW-DF2": -1.09, "RPBE-D3": -1.18, "HSE06-D3": -1.21, "ωB97M-V": -1.16}, {"member": "fluorinated wurtzite ZnO(10-10), with 11.9 F per nm²", "note": "0.7 per nm²; S bonded to the surface's Zn at 2.33 Å, with 1 Zn–O bond of the slab opened; counted from a metastable form of the clean slab; its class is unchecked against measurements", "r²SCAN+rVV10": -1.16, "rev-vdW-DF2": -1.09, "RPBE-D3": -1.07, "HSE06-D3": -1.1, "ωB97M-V": -1.1}, {"member": "hydroxylated wurtzite ZnO(10-10), with 3.0 terminal OH, 3.0 bridging OH and 3.0 H₂O per nm²", "note": "0.7 per nm²; hydrogen-bonded; the search also met a lower product of a reaction, at -0.94 eV in r²SCAN+rVV10; its class is unchecked against measurements", "r²SCAN+rVV10": -0.54, "rev-vdW-DF2": -0.42, "RPBE-D3": -0.53, "HSE06-D3": -0.51, "ωB97M-V": -0.5}], "agreement": {"margin": 0.05, "all methods": {"on_each_member's_sign": {"agree": 3, "disagree": 0}, "on_each_pair's_order": {"agree": 2, "disagree": 0, "too_close_to_tell": 1}}, "rev-vdW-DF2 against r²SCAN+rVV10": {"on_each_member's_sign": {"agree": 3, "disagree": 0}, "on_each_pair's_order": {"agree": 2, "disagree": 0, "too_close_to_tell": 1}, "mean_difference": 0.117, "mean_absolute_difference_as_percent_of_the_mean_size": 11.9, "mean_absolute_difference_in_changes_between_members_as_percent_of_their_mean_size": 12.7}, "RPBE-D3 against r²SCAN+rVV10": {"on_each_member's_sign": {"agree": 3, "disagree": 0}, "on_each_pair's_order": {"agree": 3, "disagree": 0}, "mean_difference": 0.0567, "mean_absolute_difference_as_percent_of_the_mean_size": 5.8, "mean_absolute_difference_in_changes_between_members_as_percent_of_their_mean_size": 11.3}, "HSE06-D3 against r²SCAN+rVV10": {"on_each_member's_sign": {"agree": 3, "disagree": 0}, "on_each_pair's_order": {"agree": 3, "disagree": 0}, "mean_difference": 0.0433, "mean_absolute_difference_as_percent_of_the_mean_size": 4.4, "mean_absolute_difference_in_changes_between_members_as_percent_of_their_mean_size": 4.2}, "ωB97M-V against r²SCAN+rVV10": {"on_each_member's_sign": {"agree": 3, "disagree": 0}, "on_each_pair's_order": {"agree": 3, "disagree": 0}, "mean_difference": 0.0633, "mean_absolute_difference_as_percent_of_the_mean_size": 6.4, "mean_absolute_difference_in_changes_between_members_as_percent_of_their_mean_size": 7.0}}}]}